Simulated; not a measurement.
{"formula": "RbInP2S7", "space_group": "C2", "property": "band gap", "method": {"name": "HSE06, without phonons or spin–orbit coupling, but for the values that name the coupling", "program": "dft", "known_error": "In our tests on 150 semiconductors to which it gave 1 to 4 eV, HSE06 missed the measured gap by 0.3 eV on average, and was up to about 1 eV too narrow in ionic ones."}, "notes": ["HSE06's band edges were sought on its k-mesh, at points where the ground state's bands lie at or near their edges, and where its own levels pointed to a narrower gap. So a place that symmetry doesn't fix is usually taken from those bands, and is only rough.", "Coordinates of k are in the reciprocal axes of the conventional cell."], "structure": {"cell": {"a": 8.785, "b": 9.953, "c": 6.374, "beta": 97.76}, "sites": [["Rb", "2a", 0, 0, 0], ["In", "2b", 0, 0.6007, 0.5], ["P", "4c", 0.197, 0.2599, 0.5889], ["S", "2b", 0, 0.1336, 0.5], ["S", "4c", 0.1394, 0.4218, 0.753], ["S", "4c", 0.1717, 0.6395, 0.2026], ["S", "4c", 0.1994, 0.7884, 0.6704]], "relaxed_in": "r²SCAN+rVV10", "starting_structure": "a guess, made by putting other elements into another crystal's structure, and relaxing or resizing it with learned potentials"}, "values": {"band_gap_eV": 3.18, "gap_type": "indirect, but nearly direct", "valence_top_at": "near k = (0.24, 0, −0.4)", "conduction_bottom_at": "near k = (0.18, 0, −0.2)", "least_direct_gap_eV": 3.2, "least_direct_gap_at": "near k = (0.18, 0, −0.2)", "band_gap_with_spin_orbit_eV": 3.18}, "ground_state": {"method": "r²SCAN+rVV10", "program": "dft", "energy_above_hull_meV_per_atom": 0, "band_gap_eV": 2.48, "magnetic_order": "none"}, "notes_on_the_results": {"notes": ["At their nearest, the two edges' k-points lie 0.19 Å⁻¹ apart.", "Spin–orbit coupling doesn't change the gap in r²SCAN on this structure, and so is taken not to change HSE06's."]}, "run_times": {"this_property": ["HSE06 single point with band energies (11 atoms, 36 k-points, bands at 7 k-points): 22 s on 16 vCPUs (Intel Xeon).", "r²SCAN single point, 2 runs (11 atoms): 8 s (36 k-points) and 20 s (150 k-points) on 4 vCPUs (Intel Xeon).", "r²SCAN single point with band energies (11 atoms, 36 k-points, bands at 90 k-points): 9 s on 16 vCPUs (AMD EPYC).", "r²SCAN single point with band energies, 2 runs (11 atoms, 36 k-points): 11 s (bands at 11 k-points) and 37 s (bands at 37 k-points) on 4 vCPUs (Intel Xeon).", "r²SCAN+SOC single point with band energies (11 atoms, 36 k-points, with a search for the band edges over many further k-points): 24 s on 16 vCPUs (AMD EPYC).", "Together these used 20 vCPU-minutes.", "Of these, the runs added for a study of the band edges with spin–orbit coupling (methods run: r²SCAN, r²SCAN+SOC) used 14 vCPU-minutes.", "A calculation may also rest on runs that weren't added for it."]}}